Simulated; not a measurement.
{"series": "Wet etching by HF₂⁻ with NH₄⁺, with 3 further water molecules: Si(OH)₃ bound to SiH₃ through a bridge", "what_changes": "the bridge", "about": "These values are gathered from the members' own records, and the series may have further members that aren't given here. A pair of members is compared in the methods that have both. The methods disagree on it if two put it in opposite orders, each by more than any stated margin, and it's otherwise too close to tell if one is within that margin. Signs are counted likewise. A percentage is null where the mean size is within the margin. Agreement between methods doesn't show that they're right.", "quantities": [{"quantity": "the free-energy barrier at 25 °C, in kJ/mol, as the largest rise from the separate reactants, their complex or an intermediate", "methods_and_checks": ["Each cluster is a free molecule, whose name gives the bond that breaks after a dash, or as atoms 1 and 2 of its SMILES, and one step's rate isn't a film's etch rate. The functionals' values are def2-TZVPD single points by PySCF 2.15.1, in SMD water unless another continuum is named, on B3LYP-D4's structures, which a learned potential proposed, and with B3LYP-D4's vibrations. Any CCSD(T) is Psi4 1.11's DLPNO, with MP2's correction to the basis limit and ωB97M-V's solvation. The separate reactants are the cluster alone, and the etchant with its waters, each at 1 mol/L but for water, which is pure. Every method's barrier is along the path whose top is the lowest found by ωB97M-V, though it may start from a minimum beside that path, and every method's highest free energy is on that same path, which needn't be the lowest by the other methods. These calculations missed their check against measurements. ωB97M-V's barriers are 13 kJ/mol (17%) off on average for molecules in water, and order 49 of 53 clearly different pairs rightly, but its differences are about as far off as the measured ones are large. Against films' etch rates it's 27 kJ/mol (30%) off for Si, Ge and their compounds, and 44 (54%) too low for metals' oxides. It orders only 24 of 35 clear pairs of films rightly, and wrongly makes nitride faster than silica in dilute HF, and Ge slower than Si in H₂O₂.", "The etchant's parts start together, and the cost of bringing them together from a dilute bath is left out."], "members": [{"member": "Si(OH)₃–OSiH₃", "note": "Associative. Its zero leaves out the coming together of HF₂⁻ and NH₄⁺ from a dilute bath, whose free energy is +11 kJ/mol by ωB97M-V at 1 mol/L, from three waters round each.", "ωB97M-V": 49.9}, {"member": "Si(OH)₃–NHSiH₃", "note": "Associative. Its zero leaves out the coming together of HF₂⁻ and NH₄⁺ from a dilute bath, whose free energy is +11 kJ/mol by ωB97M-V at 1 mol/L, from three waters round each.", "ωB97M-V": 47.5, "PBE0-D3(BJ)": 52.5, "r²SCAN-D4": 47.1, "LC-ωPBE-D3(BJ)": 54.0, "ωB97M-V in C-PCM": 52.3}, {"member": "Si(OH)₃–N(SiH₃)₂", "note": "Associative. Its zero leaves out the coming together of HF₂⁻ and NH₄⁺ from a dilute bath, whose free energy is +11 kJ/mol by ωB97M-V at 1 mol/L, from three waters round each.", "ωB97M-V": 62.6, "PBE0-D3(BJ)": 73.0, "r²SCAN-D4": 64.7, "LC-ωPBE-D3(BJ)": 72.3, "ωB97M-V in C-PCM": 65.6}]}, {"quantity": "the path's highest free energy above the separate reactants at 25 °C, in kJ/mol", "methods_and_checks": ["Each cluster is a free molecule, whose name gives the bond that breaks after a dash, or as atoms 1 and 2 of its SMILES, and one step's rate isn't a film's etch rate. The functionals' values are def2-TZVPD single points by PySCF 2.15.1, in SMD water unless another continuum is named, on B3LYP-D4's structures, which a learned potential proposed, and with B3LYP-D4's vibrations. Any CCSD(T) is Psi4 1.11's DLPNO, with MP2's correction to the basis limit and ωB97M-V's solvation. The separate reactants are the cluster alone, and the etchant with its waters, each at 1 mol/L but for water, which is pure. Every method's barrier is along the path whose top is the lowest found by ωB97M-V, though it may start from a minimum beside that path, and every method's highest free energy is on that same path, which needn't be the lowest by the other methods. These calculations missed their check against measurements. ωB97M-V's barriers are 13 kJ/mol (17%) off on average for molecules in water, and order 49 of 53 clearly different pairs rightly, but its differences are about as far off as the measured ones are large. Against films' etch rates it's 27 kJ/mol (30%) off for Si, Ge and their compounds, and 44 (54%) too low for metals' oxides. It orders only 24 of 35 clear pairs of films rightly, and wrongly makes nitride faster than silica in dilute HF, and Ge slower than Si in H₂O₂.", "The etchant's parts start together, and the cost of bringing them together from a dilute bath is left out."], "members": [{"member": "Si(OH)₃–OSiH₃", "ωB97M-V": 49.9}, {"member": "Si(OH)₃–NHSiH₃", "ωB97M-V": 47.5, "PBE0-D3(BJ)": 52.5, "r²SCAN-D4": 47.1, "LC-ωPBE-D3(BJ)": 54.0, "ωB97M-V in C-PCM": 52.3}, {"member": "Si(OH)₃–N(SiH₃)₂", "ωB97M-V": 62.6, "PBE0-D3(BJ)": 73.0, "r²SCAN-D4": 64.7, "LC-ωPBE-D3(BJ)": 72.3, "ωB97M-V in C-PCM": 65.6}]}]}